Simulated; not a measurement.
{"material": "R-3m Sb₂Te₂Se(0001) on Pnma Cd₂GeAs₄(100)", "family": "junctions of semiconductors and insulators", "design": {"substrate": "Cd2GeAs4", "film": "Sb2Te2Se", "fit": 1}, "method": "One abrupt interface between two stoichiometric slabs in vacuum, at 0 K, with the film strained to the substrate. Indices are on the axes of each space group's standard setting. Each crystal was relaxed beforehand in r²SCAN+rVV10 in VASP. The learned potential PET-MAD ranked its faces and endings, and with D3 chose the arrangement, and but for magnetic metals and some other magnets set the film's thinning and inner displacements and each slab's far face, which DFT holds as they are. r²SCAN+rVV10 in our DFT code (PAW, 480 eV, dipole correction) relaxed up to 6 Å on each side of the interface, and the same atoms of each slab alone, for up to three pairs of endings. The values are those of the pair with the highest work of separation less the cost of its two cuts, which is the potential's less what the bare slabs gain in DFT. Band edges are those of the unstrained bulk crystals in HSE06, plus any spin–orbit shift, lined up by the atoms' potentials in each slab's middle, and followed to the interface along any field there. The spin–orbit shifts of Sb₂Te₂Se are HSE06's own, on that build. They're how far the whole zone's edges move, against the mean potential, when the coupling is turned on. The spin–orbit shifts of Cd₂GeAs₄ are from r²SCAN in VASP.", "check_against_measurements": {"summary": "The valence offsets were compared with published measurements on 103 pairs, whatever face was measured, and the conduction offsets on 40, many of them derived from measured gaps. They were 0.91 and 0.93 eV off (root mean square). Half of the valence offsets were within 0.38 eV, but 19 missed by over 1 eV, and the worst by 3.9 eV. Sorted afterwards, those with a face that is said to be made neutral by a partly filled plane, or with a warning of a field, did no better than predicting no change, and those with a gap of over 6 eV were about 1.2 eV off. The work and the dipole are unchecked. About a fifth of the library was added after this comparison: most of its magnets, ordered alloys and semimetals, every crystal of over 24 atoms, and those with Pr, Nd or a noble gas.", "properties": {"valence offset": {"bar": "missed, with a mean error in a change of 0.92 eV, against a bar of 0.35 and 1.76 for predicting no change", "least_change_taken_as_resolved": "0.95 eV"}, "conduction offset": {"bar": "missed, with a mean error in a change of 0.70 eV, against a bar of 0.35 and 1.42 for predicting no change", "least_change_taken_as_resolved": "0.95 eV"}}}, "known_limit": "Our DFT code often warns that a k-mesh, which is shifted off Γ, lacks the crystal's symmetry. For 107 bulk crystals with that warning, the HSE06 gaps were within 0.1 eV of VASP's. Its effect on the slabs is untested.", "warnings": ["Only those faces of Cd₂GeAs₄ that have small cells were tried, so it may have one of lower energy.", "Nothing tests how far the two crystals would react in time, or whether this interface could be grown. Other faces, endings or oxygen contents can give very different values."], "caution": "Some of these results are doubtful; see the notes after them.", "substrate": {"formula": "Cd2GeAs4", "space_group": "Pnma", "lattice_lengths_A": [7.23, 7.416, 12.73], "face": "(100)", "cells_in_the_ending": 1, "outer_planes_before_relaxing": "Cd₂GeAs₂, As₂ at 0.5 Å, GeAs₂ at 1.2 Å, Cd₂As₂ at 1.5 Å", "on_the_relaxed_bare_face": "each element's outermost atom lies at a depth of 0.0 Å for As, 0.3 Å for Ge and 1.0 Å for Cd", "hse06_gap_eV": 0.73, "r2scan_rvv10_gap_without_spin_orbit_coupling_eV": 0.57, "spin_orbit_coupling_included": true, "bare_ionisation_energy_eV": 5.1, "bare_electron_affinity_eV": 4.37}, "film": {"formula": "Sb2Te2Se", "space_group": "R-3m", "lattice_lengths_A": [4.199, 4.199, 30.421], "face": "(0001)", "cells_in_the_ending": 1, "outer_planes_before_relaxing": "Te, Sb at 1.7 Å", "on_the_relaxed_bare_face": "each element's outermost atom lies at a depth of 0.0 Å for Te, 1.7 Å for Sb and 3.5 Å for Se", "note": "The lattice lengths are the unstrained crystal's, and the bare levels the strained film's.", "hse06_gap_eV": null, "r2scan_rvv10_gap_without_spin_orbit_coupling_eV": 0.17, "spin_orbit_coupling_included": true, "bare_ionisation_energy_eV": null, "bare_electron_affinity_eV": null}, "fit": "6 cells of Sb₂Te₂Se(0001) on 1 of Cd₂GeAs₄(100), with [10-10] along [010], in 94.4 Å² and 188 atoms; the film is strained by +2.0% and +1.1% in the plane and −1.3% along its normal", "values": {"valence_offset_eV": null, "conduction_offset_eV": null, "work_of_separation_J_per_m2": 0.33, "shortest_distance_across_A": 2.69, "interface_dipole_eV": -0.49, "alignment": null}, "standard_errors": {"valence_offset_eV": null, "conduction_offset_eV": null, "interface_dipole_eV": 0.2}, "definitions": {"valence_offset_eV": "The film's valence edge less the substrate's.", "conduction_offset_eV": "The film's conduction edge less the substrate's.", "work_of_separation_J_per_m2": "The energy to part the interface into two relaxed slabs, with the film still strained.", "shortest_distance_across_A": "The shortest distance between an atom of the substrate and one of the film.", "interface_dipole_eV": "How far joining raises the film's levels against the substrate's, from where a common vacuum level puts them.", "standard_errors": "Rough allowances for tied endings, a field in a slab, charge in r²SCAN's bands or a semimetal's gap on the k-mesh. They aren't statistical, and leave out the method's own error."}, "search": ["the learned potential PET-MAD, with D3's dispersion, relaxed 32 placings, and has a work of separation of 0.38 J/m² for this one", "Cd₂GeAs₄ ends, before relaxing and in one cell of its face, in Cd₂GeAs₂, As₂ at 0.5 Å, GeAs₂ at 1.2 Å, Cd₂As₂ at 1.5 Å", "Sb₂Te₂Se ends, before relaxing and in one cell of its face, in Te, Sb at 1.7 Å"], "other_endings": [], "bonding": "shortest distance across 2.69 Å (Te–As, the film's atom first); contacts within 1.17 times their covalent radii and 0.7 Å of both atoms' shortest: Te–As 1.1 per nm² at 2.69 Å, Te–Ge 1.1 per nm² at 2.80 Å, Te–Cd 2.1 per nm² at 3.12–3.27 Å", "structure": {"cell_A": [[7.416, 0.0, 0.0], [0.0, 12.73, 0.0], [0.0, 0.0, 67.2]], "symbols": "As As Cd Cd Ge As As As As Ge Cd Cd As As As As Cd Cd Ge As As As As Ge Cd Cd As As As As Cd Cd Ge As As As As Ge Cd Cd As As As As Cd Cd Ge As As As As Ge Cd Cd As As As As Cd Cd Ge As As As As Ge Cd Cd As As As As Cd Cd Ge As As As As Ge Cd Cd As As As As Cd Cd Ge As As As As Ge Cd Cd As As Te Sb Se Sb Te Te Sb Se Sb Te Te Sb Se Sb Te Te Sb Se Sb Te Te Sb Se Sb Te Te Sb Se Sb Te Te Sb Se Sb Te Te Sb Se Sb Te Te Sb Se Sb Te Te Sb Se Sb Te Te Sb Se Sb Te Te Sb Se Sb Te Te Sb Se Sb Te Te Sb Se Sb Te Te Sb Se Sb Te Te Sb Se Sb Te Te Sb Se Sb Te Te Sb Se Sb Te", "substrate_atoms": 98, "positions_from_the_learned_potential_A": [[1.86, 5.37, 7.39], [1.85, 12.38, 7.1], [0.33, 1.64, 8.0], [3.38, 1.64, 8.01], [5.56, 5.44, 7.27], [3.79, 8.62, 7.71], [7.34, 8.62, 7.71], [3.71, 4.21, 8.47], [7.41, 4.22, 8.47], [1.86, 7.5, 8.67], [0.1, 11.1, 8.74], [3.6, 11.1, 8.74], [5.57, 0.37, 8.88], [5.56, 7.47, 8.9], [1.85, 0.99, 10.96], [1.86, 6.88, 11.06], [0.18, 4.73, 11.05], [3.53, 4.73, 11.05], [5.56, 1.03, 11.18], [3.79, 10.51, 11.41], [7.33, 10.51, 11.41], [3.61, 2.23, 12.08], [0.1, 2.23, 12.08], [1.85, 11.68, 12.33], [7.23, 8.02, 12.42], [3.9, 8.02, 12.42], [5.56, 5.85, 12.43], [5.56, 11.75, 12.58], [1.85, 5.38, 14.54], [1.85, 12.22, 14.69], [0.19, 1.66, 14.7], [3.52, 1.66, 14.7], [5.56, 5.31, 14.79], [3.81, 8.59, 15.04], [7.32, 8.59, 15.04], [3.61, 4.14, 15.69], [0.1, 4.14, 15.69], [1.85, 7.42, 15.94], [7.23, 11.07, 16.03], [3.9, 11.07, 16.03], [5.56, 0.51, 16.04], [5.56, 7.35, 16.19], [1.85, 0.98, 18.15], [1.85, 6.88, 18.31], [0.19, 4.71, 18.31], [3.52, 4.71, 18.31], [5.56, 1.05, 18.4], [3.81, 10.5, 18.66], [7.32, 10.5, 18.66], [3.61, 2.23, 19.31], [0.1, 2.23, 19.31], [1.85, 11.68, 19.56], [7.23, 8.02, 19.65], [3.9, 8.02, 19.65], [5.56, 5.85, 19.66], [5.56, 11.75, 19.81], [1.85, 5.38, 21.77], [1.85, 12.22, 21.92], [0.19, 1.66, 21.93], [3.52, 1.66, 21.93], [5.56, 5.31, 22.02], [3.81, 8.59, 22.27], [7.32, 8.59, 22.27], [3.61, 4.14, 22.92], [0.1, 4.14, 22.92], [1.85, 7.42, 23.17], [7.23, 11.07, 23.26], [3.9, 11.07, 23.26], [5.56, 0.51, 23.27], [5.56, 7.35, 23.42], [1.85, 0.98, 25.38], [1.85, 6.88, 25.54], [0.19, 4.71, 25.54], [3.52, 4.71, 25.54], [5.56, 1.05, 25.63], [3.81, 10.5, 25.89], [7.32, 10.5, 25.89], [3.62, 2.23, 26.54], [0.08, 2.23, 26.53], [1.85, 11.69, 26.75], [7.23, 8.02, 26.85], [3.89, 8.02, 26.86], [5.56, 5.86, 26.85], [5.56, 11.75, 27.04], [1.85, 5.05, 29.01], [1.86, 12.33, 29.08], [0.07, 1.64, 29.15], [3.64, 1.65, 29.17], [5.56, 5.14, 29.18], [3.79, 8.47, 29.5], [7.36, 8.51, 29.49], [3.68, 4.05, 30.3], [0.02, 4.03, 30.29], [1.85, 7.2, 30.21], [0.04, 10.94, 30.54], [3.72, 10.92, 30.45], [5.57, 0.09, 30.56], [5.59, 7.19, 30.55], [6.75, 7.1, 60.1], [4.29, 7.1, 58.4], [5.53, 4.98, 56.63], [6.77, 7.09, 54.87], [4.31, 7.09, 53.16], [5.53, 4.97, 50.09], [3.06, 4.97, 48.38], [4.3, 7.1, 46.62], [5.54, 4.97, 44.87], [3.07, 4.97, 43.16], [4.29, 7.1, 40.08], [5.53, 4.97, 38.37], [3.14, 4.94, 36.58], [4.38, 7.08, 34.86], [5.52, 4.93, 33.2], [6.75, 11.34, 60.1], [4.29, 11.34, 58.4], [5.53, 9.22, 56.63], [6.77, 11.34, 54.87], [4.31, 11.34, 53.16], [5.53, 9.22, 50.09], [3.06, 9.22, 48.38], [4.3, 11.34, 46.62], [5.54, 9.22, 44.87], [3.07, 9.22, 43.16], [4.29, 11.34, 40.08], [5.53, 9.22, 38.37], [3.1, 9.27, 36.59], [4.41, 11.29, 34.92], [5.55, 9.29, 33.18], [3.05, 9.22, 60.1], [0.58, 9.22, 58.4], [1.82, 7.1, 56.63], [3.06, 9.22, 54.87], [0.6, 9.22, 53.16], [1.82, 7.1, 50.09], [6.77, 7.1, 48.38], [0.59, 9.22, 46.62], [1.83, 7.09, 44.87], [6.78, 7.09, 43.16], [0.58, 9.22, 40.08], [1.82, 7.1, 38.37], [6.7, 7.12, 36.52], [0.63, 9.21, 34.77], [1.84, 7.02, 32.97], [6.75, 2.85, 60.1], [4.29, 2.85, 58.4], [5.53, 0.73, 56.63], [6.77, 2.85, 54.87], [4.31, 2.85, 53.16], [5.53, 0.73, 50.09], [3.06, 0.73, 48.38], [4.3, 2.85, 46.62], [5.54, 0.73, 44.87], [3.07, 0.73, 43.16], [4.29, 2.85, 40.08], [5.53, 0.73, 38.37], [2.97, 0.74, 36.63], [4.19, 2.96, 34.92], [5.56, 0.78, 33.13], [3.05, 0.73, 60.1], [0.58, 0.73, 58.4], [1.82, 11.34, 56.63], [3.06, 0.73, 54.87], [0.6, 0.73, 53.16], [1.82, 11.34, 50.09], [6.77, 11.34, 48.38], [0.59, 0.73, 46.62], [1.83, 11.34, 44.87], [6.78, 11.34, 43.16], [0.58, 0.73, 40.08], [1.82, 11.34, 38.37], [6.76, 11.26, 36.52], [0.71, 0.77, 34.83], [1.85, 11.3, 32.99], [3.05, 4.97, 60.1], [0.58, 4.98, 58.4], [1.82, 2.85, 56.63], [3.06, 4.97, 54.87], [0.6, 4.97, 53.16], [1.82, 2.85, 50.09], [6.77, 2.85, 48.38], [0.59, 4.97, 46.62], [1.83, 2.85, 44.87], [6.78, 2.85, 43.16], [0.58, 4.97, 40.08], [1.82, 2.85, 38.37], [6.86, 2.85, 36.54], [0.5, 4.89, 34.82], [1.85, 2.85, 33.14]], "relaxed_positions_A": [[1.86, 5.37, 7.39], [1.85, 12.38, 7.1], [0.33, 1.64, 8.0], [3.38, 1.64, 8.01], [5.56, 5.44, 7.27], [3.79, 8.62, 7.71], [7.34, 8.62, 7.71], [3.71, 4.21, 8.47], [7.41, 4.22, 8.47], [1.86, 7.5, 8.67], [0.1, 11.1, 8.74], [3.6, 11.1, 8.74], [5.57, 0.37, 8.88], [5.56, 7.47, 8.9], [1.85, 0.99, 10.96], [1.86, 6.88, 11.06], [0.18, 4.73, 11.05], [3.53, 4.73, 11.05], [5.56, 1.03, 11.18], [3.79, 10.51, 11.41], [7.33, 10.51, 11.41], [3.61, 2.23, 12.08], [0.1, 2.23, 12.08], [1.85, 11.68, 12.33], [7.23, 8.02, 12.42], [3.9, 8.02, 12.42], [5.56, 5.85, 12.43], [5.56, 11.75, 12.58], [1.85, 5.38, 14.54], [1.85, 12.22, 14.69], [0.19, 1.66, 14.7], [3.52, 1.66, 14.7], [5.56, 5.31, 14.79], [3.81, 8.59, 15.04], [7.32, 8.59, 15.04], [3.61, 4.14, 15.69], [0.1, 4.14, 15.69], [1.85, 7.42, 15.94], [7.23, 11.07, 16.03], [3.9, 11.07, 16.03], [5.56, 0.51, 16.04], [5.56, 7.35, 16.19], [1.85, 0.98, 18.15], [1.85, 6.88, 18.31], [0.19, 4.71, 18.31], [3.52, 4.71, 18.31], [5.56, 1.05, 18.4], [3.81, 10.5, 18.66], [7.32, 10.5, 18.66], [3.61, 2.23, 19.31], [0.1, 2.23, 19.31], [1.85, 11.68, 19.56], [7.23, 8.02, 19.65], [3.9, 8.02, 19.65], [5.56, 5.85, 19.66], [5.56, 11.75, 19.81], [1.85, 5.38, 21.77], [1.85, 12.22, 21.92], [0.19, 1.66, 21.93], [3.52, 1.66, 21.93], [5.56, 5.31, 22.02], [3.81, 8.59, 22.27], [7.32, 8.59, 22.27], [3.61, 4.14, 22.92], [0.1, 4.14, 22.92], [1.85, 7.42, 23.17], [7.23, 11.07, 23.26], [3.9, 11.07, 23.26], [5.56, 0.51, 23.27], [5.56, 7.35, 23.42], [1.85, 0.98, 25.38], [1.85, 6.88, 25.54], [0.19, 4.71, 25.54], [3.52, 4.71, 25.54], [5.56, 1.05, 25.63], [3.81, 10.5, 25.89], [7.32, 10.5, 25.89], [3.61, 2.22, 26.54], [0.1, 2.22, 26.53], [1.85, 11.69, 26.78], [7.19, 8.01, 26.82], [3.93, 8.01, 26.82], [5.56, 5.81, 26.89], [5.56, 11.74, 27.04], [1.86, 5.02, 29.01], [1.86, 12.31, 29.11], [0.08, 1.64, 29.16], [3.62, 1.64, 29.17], [5.57, 5.12, 29.23], [3.8, 8.46, 29.48], [7.36, 8.49, 29.47], [3.66, 4.02, 30.33], [0.06, 4.01, 30.32], [1.86, 7.18, 30.24], [0.03, 10.9, 30.52], [3.74, 10.9, 30.42], [5.59, 0.07, 30.52], [5.6, 7.21, 30.57], [6.74, 7.11, 60.16], [4.27, 7.11, 58.46], [5.52, 4.99, 56.69], [6.76, 7.11, 54.93], [4.29, 7.11, 53.22], [5.51, 4.99, 50.14], [3.05, 4.99, 48.43], [4.28, 7.11, 46.68], [5.52, 4.99, 44.92], [3.05, 4.99, 43.21], [4.27, 7.11, 40.14], [5.52, 4.99, 38.43], [3.1, 4.96, 36.64], [4.32, 7.1, 34.92], [5.52, 4.97, 33.24], [6.74, 11.35, 60.16], [4.27, 11.36, 58.46], [5.52, 9.24, 56.69], [6.76, 11.35, 54.93], [4.29, 11.35, 53.22], [5.51, 9.23, 50.14], [3.05, 9.23, 48.43], [4.28, 11.36, 46.68], [5.52, 9.23, 44.92], [3.05, 9.23, 43.21], [4.27, 11.36, 40.14], [5.52, 9.23, 38.43], [3.07, 9.3, 36.64], [4.4, 11.34, 34.95], [5.54, 9.27, 33.22], [3.03, 9.23, 60.16], [0.57, 9.24, 58.46], [1.81, 7.11, 56.69], [3.05, 9.23, 54.93], [0.58, 9.23, 53.22], [1.8, 7.11, 50.14], [6.75, 7.11, 48.43], [0.57, 9.23, 46.68], [1.81, 7.11, 44.92], [6.76, 7.11, 43.21], [0.57, 9.23, 40.14], [1.81, 7.11, 38.43], [6.72, 7.15, 36.62], [0.62, 9.22, 34.84], [1.83, 7.04, 33.03], [6.74, 2.87, 60.16], [4.27, 2.87, 58.46], [5.52, 0.75, 56.69], [6.76, 2.87, 54.93], [4.29, 2.87, 53.22], [5.51, 0.75, 50.14], [3.05, 0.75, 48.43], [4.28, 2.87, 46.68], [5.52, 0.74, 44.92], [3.05, 0.75, 43.21], [4.27, 2.87, 40.14], [5.52, 0.75, 38.43], [2.97, 0.74, 36.68], [4.22, 2.95, 34.93], [5.55, 0.8, 33.11], [3.03, 0.75, 60.16], [0.57, 0.75, 58.46], [1.81, 11.36, 56.69], [3.05, 0.74, 54.93], [0.58, 0.75, 53.22], [1.8, 11.36, 50.14], [6.75, 11.36, 48.43], [0.57, 0.75, 46.68], [1.81, 11.35, 44.92], [6.76, 11.35, 43.21], [0.57, 0.75, 40.14], [1.81, 11.36, 38.43], [6.73, 11.31, 36.58], [0.67, 0.79, 34.85], [1.82, 11.32, 33.03], [3.03, 4.99, 60.16], [0.57, 4.99, 58.46], [1.81, 2.87, 56.69], [3.05, 4.99, 54.93], [0.58, 4.99, 53.22], [1.8, 2.87, 50.14], [6.75, 2.87, 48.43], [0.57, 4.99, 46.68], [1.81, 2.87, 44.92], [6.76, 2.87, 43.21], [0.57, 4.99, 40.14], [1.81, 2.87, 38.43], [6.84, 2.84, 36.61], [0.54, 4.96, 34.9], [1.85, 2.89, 33.19]], "largest_force_eV_per_A": 0.018}, "notes_on_the_results": {"warnings": ["The slab of Cd₂GeAs₄ carries a field. The values are less sure for that.", "Alone, the slab of Cd₂GeAs₄ has states deep in its gap, as a face that isn't fully reconstructed does. Its bare levels, the dipole and the work may therefore be far from a real surface's, and so may the line-up where the crystals hardly bond.", "Over the whole zone, and with spin–orbit coupling, HSE06 leaves Sb₂Te₂Se next to no gap, so it has no band edges to line up.", "The comparison with measurements had no search of the whole zone, and took every spin–orbit shift from r²SCAN, so it doesn't test how the edges of Cd₂GeAs₄ are found here."], "why_null": "Values of hse06_gap_eV, bare_ionisation_energy_eV, bare_electron_affinity_eV, valence_offset_eV, conduction_offset_eV and alignment that aren't known to be sound are left out."}, "run_times": ["structure search with the learned potential PET-MAD and D3 (188 atoms): 276 s on 16 vCPUs (AMD EPYC).", "r²SCAN+rVV10 potentials and edges of a bulk crystal in our DFT code, 2 runs (5 to 28 atoms): 9 to 20 s each on 16 vCPUs (AMD EPYC).", "HSE06 band edges of a bulk crystal in our DFT code (28 atoms): 53 s on 60 vCPUs (AMD EPYC).", "HSE06 band edges of a bulk crystal in our DFT code (5 atoms): 10 s on 16 vCPUs (AMD EPYC).", "r²SCAN+rVV10 relaxation of a slab in our DFT code, 3 runs (90 to 188 atoms): 54 to 1,212 s each on 16 vCPUs (AMD EPYC).", "r²SCAN+rVV10 single point of a slab in our DFT code, 3 runs (90 to 188 atoms): 79 to 1,134 s each on 16 vCPUs (AMD EPYC).", "HSE06 band edges of Cd₂GeAs₄, at listed points and over the zone, in our DFT code (28 atoms): 30 s on 16 vCPUs (AMD EPYC).", "HSE06 band edges of Sb₂Te₂Se, at listed points and over the zone, in our DFT code (5 atoms): 17 s on 16 vCPUs (AMD EPYC).", "HSE06 band edges of Sb₂Te₂Se over the zone, without and with spin–orbit coupling, each started from r²SCAN, in our DFT code (5 atoms): 66 s on 16 vCPUs (Intel Xeon)."]}